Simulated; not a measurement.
{"material": "Cmcm Gd₃NbO₇(100) on Fm-3m GeTe(110)", "family": "junctions of semiconductors and insulators", "design": {"substrate": "GeTe Fm-3m", "film": "Gd3NbO7", "fit": 1}, "method": "One abrupt interface between two stoichiometric slabs in vacuum, at 0 K, with the film strained to the substrate. The bulk runs that line the slabs up are on that build too, but HSE06's edges are from an earlier one, and keep the places that they have there against the middle of r²SCAN+rVV10's gap. Indices are on the axes of each space group's standard setting. Each crystal was relaxed beforehand in r²SCAN+rVV10 in VASP. The learned potential PET-MAD ranked its faces and endings, and with D3 chose the arrangement, and but for magnetic metals and some other magnets set the film's thinning and inner displacements and each slab's far face, which DFT at first holds as they are. On earlier builds of our DFT code (PAW, 480 eV, dipole correction), r²SCAN+rVV10 first relaxed up to 6 Å on each side of the interface, and the same atoms of each slab alone, for up to three pairs of endings. The reported pair is the one that then had the highest work of separation less the cost of its two cuts, which is the potential's less what the bare slabs gain in DFT. Our DFT code's own optimiser moved every atom of the film, in the joined cell and alone, and the substrate's outer layers in the joined cell. The bare substrate stayed as it was. Band edges are those of the unstrained bulk crystals in HSE06, plus any spin–orbit shift, lined up by the atoms' potentials in each slab's middle, and followed to the interface along any field there. The spin–orbit shifts of GeTe are HSE06's own, on that build. They're how far the whole zone's edges move, against the mean potential, when the coupling is turned on. The spin–orbit shifts of Gd₃NbO₇ are from r²SCAN in VASP.", "check_against_measurements": {"summary": "The valence offsets were compared with published measurements on 103 pairs, whatever face was measured, and the conduction offsets on 40, many of them derived from measured gaps. They were 0.91 and 0.93 eV off (root mean square). Half of the valence offsets were within 0.38 eV, but 19 missed by over 1 eV, and the worst by 3.9 eV. Sorted afterwards, those with a face that is said to be made neutral by a partly filled plane, or with a warning of a field, did no better than predicting no change, and those with a gap of over 6 eV were about 1.2 eV off. The work and the dipole are unchecked. About a fifth of the library was added after this comparison: most of its magnets, ordered alloys and semimetals, every crystal of over 24 atoms, and those with Pr, Nd or a noble gas.", "properties": {"valence offset": {"bar": "missed, with a mean error in a change of 0.92 eV, against a bar of 0.35 and 1.76 for predicting no change", "least_change_taken_as_resolved": "0.95 eV"}, "conduction offset": {"bar": "missed, with a mean error in a change of 0.70 eV, against a bar of 0.35 and 1.42 for predicting no change", "least_change_taken_as_resolved": "0.95 eV"}}}, "known_limit": "Our DFT code often warns that a k-mesh, which is shifted off Γ, lacks the crystal's symmetry. For 107 bulk crystals with that warning, the HSE06 gaps were within 0.1 eV of VASP's. Its effect on the slabs is untested.", "warnings": ["Nothing tests how far the two crystals would react in time, or whether this interface could be grown. Other faces, endings or oxygen contents can give very different values."], "caution": "Some of these results are doubtful; see the notes after them.", "substrate": {"formula": "GeTe", "space_group": "Fm-3m", "lattice_lengths_A": [5.945, 5.945, 5.945], "face": "(110)", "cells_in_the_ending": 1, "outer_planes_before_relaxing": "GeTe, GeTe at 2.1 Å", "on_the_relaxed_bare_face": "each element's outermost atom lies at a depth of 0.0 Å for Te and 0.3 Å for Ge", "hse06_gap_eV": 0.26, "r2scan_rvv10_gap_without_spin_orbit_coupling_eV": 0.12, "spin_orbit_coupling_included": true, "bare_ionisation_energy_eV": 4.53, "bare_electron_affinity_eV": 4.27}, "film": {"formula": "Gd3NbO7", "space_group": "Cmcm", "lattice_lengths_A": [7.429, 10.543, 7.512], "face": "(100)", "cells_in_the_ending": 1, "outer_planes_before_relaxing": "Gd₂, O₄ at 0.5 Å, Gd₂Nb₂O₆ at 2.0 Å (the cut goes through a plane of Gd₄O₄, and leaves it partly filled, with Gd₂)", "on_the_relaxed_bare_face": "each element's outermost atom lies at a depth of 0.0 Å for Gd, 0.4 Å for O and 1.7 Å for Nb", "note": "The lattice lengths are the unstrained crystal's, and the bare levels the strained film's.", "hse06_gap_eV": 4.26, "r2scan_rvv10_gap_without_spin_orbit_coupling_eV": 3.23, "spin_orbit_coupling_included": true, "bare_ionisation_energy_eV": null, "bare_electron_affinity_eV": null}, "fit": "1 cell of Gd₃NbO₇(100) on 3 of GeTe(110), with [001] along [1-1-2], in 75.0 Å² and 176 atoms; the film is strained by −2.3% and −3.1% in the plane, and started at +3.5% along its normal", "values": {"valence_offset_eV": -3.1, "conduction_offset_eV": 0.89, "work_of_separation_J_per_m2": null, "shortest_distance_across_A": 1.83, "interface_dipole_eV": null, "alignment": "straddling (type I), with the lower conduction edge in GeTe and the higher valence edge in GeTe"}, "standard_errors": {}, "definitions": {"valence_offset_eV": "The film's valence edge less the substrate's.", "conduction_offset_eV": "The film's conduction edge less the substrate's.", "work_of_separation_J_per_m2": "The energy to part the interface into two relaxed slabs, with the film still strained.", "shortest_distance_across_A": "The shortest distance between an atom of the substrate and one of the film.", "interface_dipole_eV": "How far joining raises the film's levels against the substrate's, from where a common vacuum level puts them."}, "search": ["GeTe ends, before relaxing and in one cell of its face, in GeTe, GeTe at 2.1 Å", "Gd₃NbO₇ ends, before relaxing and in one cell of its face, in Gd₂, O₄ at 0.5 Å, Gd₂Nb₂O₆ at 2.0 Å (the cut goes through a plane of Gd₄O₄, and leaves it partly filled, with Gd₂)", "the potential has no spin, and was given Y in place of Gd"], "other_endings": null, "bonding": "shortest distance across 1.83 Å (O–Ge, the film's atom first); contacts within 1.17 times their covalent radii and 0.7 Å of both atoms' shortest: O–Ge 2.7 per nm² at 1.83 Å, Gd–Te 5.3 per nm² at 3.17–3.38 Å, Gd–Ge 2.7 per nm² at 3.24–3.64 Å", "structure": {"cell_A": [[4.204, 5.945, 0.0], [-8.407, 5.945, 0.0], [0.0, 0.0, 56.0]], "symbols": "Ge Te Ge Te Ge Te Ge Te Ge Te Ge Te Ge Te Ge Te Ge Te Ge Te Ge Te Ge Te Ge Te Ge Te Ge Te Ge Te Ge Te Ge Te Ge Te Ge Te Ge Te Ge Te Ge Te Ge Te Ge Te Ge Te Ge Te Ge Te Ge Te Ge Te Ge Te Ge Te Ge Te Gd Gd O O O O Gd Gd Nb Nb O O O O O O O O O O Gd Gd Gd Gd O O O O Gd Gd Nb Nb O O O O O O O O O O Gd Gd Gd Gd O O O O Gd Gd Nb Nb O O O O O O O O O O Gd Gd Gd Gd O O O O Gd Gd Nb Nb O O O O O O O O O O Gd Gd Gd Gd O O O O Gd Gd Nb Nb O O O O O O O O O O Gd Gd", "substrate_atoms": 66, "positions_from_the_learned_potential_A": [[-4.2, 6.12, 7.42], [-4.2, 8.83, 7.13], [-2.1, 8.98, 9.01], [-2.1, 5.88, 9.26], [-4.2, 6.14, 11.54], [-4.2, 8.86, 11.46], [-2.1, 8.92, 13.49], [-2.1, 5.94, 13.49], [-4.2, 5.94, 15.59], [-4.2, 8.92, 15.59], [-2.1, 8.92, 17.7], [-2.1, 5.94, 17.7], [-4.2, 5.94, 19.8], [-4.2, 8.92, 19.8], [-2.1, 8.92, 21.9], [-2.1, 5.94, 21.9], [-4.09, 5.82, 24.03], [-4.25, 9.0, 24.01], [-2.14, 8.83, 26.1], [-2.06, 6.04, 26.03], [-3.4, 5.71, 28.37], [-4.28, 8.91, 28.13], [0.0, 0.17, 7.42], [0.0, 2.89, 7.13], [2.11, 3.04, 9.01], [-6.3, 5.88, 9.26], [0.0, 0.19, 11.54], [-0.0, 2.92, 11.46], [-6.31, 8.92, 13.49], [-6.31, 5.94, 13.49], [0.0, 0.0, 15.59], [0.0, 2.97, 15.59], [2.1, 2.97, 17.7], [-6.31, 5.94, 17.7], [0.0, 0.0, 19.8], [0.0, 2.97, 19.8], [2.1, 2.97, 21.9], [-6.31, 5.94, 21.9], [-4.16, 11.79, 24.09], [0.03, 3.03, 23.95], [-6.32, 8.87, 26.09], [-6.37, 6.04, 26.21], [-4.26, 11.62, 27.97], [0.11, 2.95, 28.39], [0.0, 6.12, 7.42], [0.0, 8.83, 7.13], [-2.1, 3.04, 9.01], [2.1, 5.88, 9.26], [0.0, 6.14, 11.54], [-0.0, 8.86, 11.46], [-2.1, 2.97, 13.49], [2.1, 5.94, 13.49], [0.0, 5.94, 15.59], [-0.0, 8.92, 15.59], [-2.1, 2.97, 17.7], [2.1, 5.94, 17.7], [0.0, 5.94, 19.8], [-0.0, 8.92, 19.8], [-2.1, 2.97, 21.9], [2.1, 5.94, 21.9], [0.04, 5.81, 23.85], [-4.16, 3.04, 24.0], [-1.98, 2.89, 26.18], [2.09, 6.02, 26.29], [-1.18, 4.95, 29.52], [-4.14, 3.07, 28.02], [0.43, 5.34, 48.23], [-3.63, 7.02, 48.78], [-1.4, 4.09, 47.93], [-1.15, 6.78, 48.87], [-4.05, 4.94, 48.75], [-2.57, 8.8, 47.8], [-5.19, 10.16, 46.78], [-7.22, 7.28, 46.79], [-1.24, 7.7, 47.15], [-3.09, 4.31, 47.24], [-5.16, 7.79, 47.47], [2.39, 6.09, 47.59], [-2.74, 6.29, 46.97], [0.55, 8.38, 47.29], [1.09, 3.55, 47.08], [-3.31, 11.18, 46.85], [-4.46, 4.87, 45.8], [-1.8, 7.99, 45.3], [-2.24, 3.65, 45.41], [-0.11, 6.11, 46.25], [-4.01, 7.06, 45.36], [1.79, 7.32, 45.59], [-2.24, 10.26, 45.18], [-0.12, 4.12, 45.2], [-6.18, 6.81, 44.84], [-4.4, 9.22, 44.88], [-0.21, 1.76, 44.99], [2.22, 5.23, 44.87], [-1.13, 7.24, 43.11], [-3.23, 4.27, 43.2], [-5.33, 10.22, 43.36], [-7.44, 7.25, 43.37], [-1.02, 4.89, 43.38], [-1.25, 9.58, 43.38], [1.41, 3.22, 43.41], [-3.68, 11.27, 43.41], [-3.28, 6.54, 43.37], [1.02, 7.94, 43.38], [-0.23, 1.86, 41.96], [2.16, 5.28, 42.02], [-6.23, 6.68, 41.98], [-4.44, 9.21, 42.01], [0.09, 4.16, 41.59], [-2.36, 10.32, 41.6], [1.89, 7.35, 41.31], [-4.15, 7.13, 41.31], [-2.07, 3.72, 41.07], [-0.24, 6.3, 41.09], [-4.42, 4.81, 41.06], [-2.03, 8.17, 41.09], [-5.34, 10.21, 39.26], [-7.44, 7.24, 39.35], [-1.13, 7.24, 39.52], [-3.24, 4.27, 39.53], [-5.22, 7.87, 39.54], [2.96, 6.61, 39.53], [-2.79, 6.2, 39.57], [0.52, 8.3, 39.57], [0.92, 3.57, 39.53], [-3.19, 10.91, 39.53], [-4.43, 4.83, 38.11], [-2.05, 8.25, 38.17], [-2.02, 3.7, 38.14], [-0.23, 6.23, 38.16], [-4.11, 7.13, 37.75], [1.84, 7.35, 37.75], [-2.32, 10.32, 37.46], [0.05, 4.16, 37.46], [-6.27, 6.7, 37.23], [-4.44, 9.27, 37.24], [-0.21, 1.83, 37.22], [2.18, 5.2, 37.25], [-1.15, 7.24, 35.56], [-3.25, 4.28, 35.68], [-5.33, 10.22, 35.75], [-7.42, 7.27, 35.75], [-1.07, 4.98, 35.8], [-1.27, 9.54, 35.74], [1.38, 3.24, 35.69], [-3.69, 11.28, 35.73], [-3.33, 6.59, 35.69], [1.02, 7.92, 35.75], [-0.23, 1.74, 34.25], [2.25, 5.24, 34.27], [-6.24, 6.73, 34.26], [-4.45, 9.24, 34.28], [-0.05, 4.22, 33.99], [-2.33, 10.33, 33.99], [1.85, 7.35, 33.69], [-4.11, 7.13, 33.54], [-2.16, 3.65, 33.66], [-0.2, 6.39, 33.57], [-4.4, 4.83, 33.59], [-2.02, 8.18, 33.47], [-5.41, 10.13, 32.28], [-7.4, 7.35, 32.27], [-1.14, 7.26, 31.95], [-3.31, 4.24, 32.07], [-5.3, 7.95, 31.93], [2.95, 6.57, 31.71], [-2.55, 6.0, 32.08], [0.63, 8.21, 31.87], [0.94, 3.56, 32.22], [-3.2, 10.93, 31.94], [-4.59, 4.75, 30.85], [-1.99, 8.34, 30.73], [-1.84, 3.74, 30.75], [-0.14, 6.11, 30.49], [1.86, 7.46, 30.15], [-2.3, 10.29, 30.07]], "relaxed_positions_A": [[-4.2, 6.12, 7.42], [-4.2, 8.83, 7.13], [-2.1, 8.98, 9.01], [-2.1, 5.88, 9.26], [-4.2, 6.14, 11.54], [-4.2, 8.86, 11.46], [-2.1, 8.92, 13.49], [-2.1, 5.94, 13.49], [-4.2, 5.94, 15.59], [-4.2, 8.92, 15.59], [-2.1, 8.92, 17.7], [-2.1, 5.94, 17.7], [-4.2, 5.94, 19.8], [-4.2, 8.92, 19.8], [-2.1, 8.92, 21.9], [-2.1, 5.94, 21.9], [-4.09, 5.74, 24.03], [-4.23, 8.92, 23.97], [-2.13, 8.74, 26.1], [-2.05, 5.93, 26.05], [-3.41, 5.62, 28.41], [-4.27, 8.8, 28.09], [0.0, 0.17, 7.42], [0.0, 2.89, 7.13], [2.11, 3.04, 9.01], [-6.3, 5.88, 9.26], [0.0, 0.19, 11.54], [-0.0, 2.92, 11.46], [-6.31, 8.92, 13.49], [-6.31, 5.94, 13.49], [0.0, 0.0, 15.59], [0.0, 2.97, 15.59], [2.1, 2.97, 17.7], [-6.31, 5.94, 17.7], [0.0, 0.0, 19.8], [0.0, 2.97, 19.8], [2.1, 2.97, 21.9], [-6.31, 5.94, 21.9], [-4.13, 11.72, 24.04], [0.02, 2.98, 23.92], [-6.3, 8.77, 26.08], [-6.35, 5.92, 26.16], [-4.28, 11.51, 27.89], [0.12, 2.87, 28.34], [0.0, 6.12, 7.42], [0.0, 8.83, 7.13], [-2.1, 3.04, 9.01], [2.1, 5.88, 9.26], [0.0, 6.14, 11.54], [-0.0, 8.86, 11.46], [-2.1, 2.97, 13.49], [2.1, 5.94, 13.49], [-0.0, 5.94, 15.59], [-0.0, 8.92, 15.59], [-2.1, 2.97, 17.7], [2.1, 5.94, 17.7], [-0.0, 5.94, 19.8], [-0.0, 8.92, 19.8], [-2.1, 2.97, 21.9], [2.1, 5.94, 21.9], [0.06, 5.77, 23.84], [-4.18, 2.96, 23.97], [-1.94, 2.81, 26.19], [2.05, 5.93, 26.24], [-1.21, 4.83, 29.54], [-4.13, 2.99, 27.98], [0.48, 5.29, 48.59], [-3.68, 6.87, 49.09], [-1.46, 3.98, 48.51], [-1.24, 6.76, 49.15], [-4.15, 4.79, 48.98], [-2.73, 8.66, 47.93], [-5.08, 9.92, 47.09], [-7.38, 7.12, 47.16], [-1.3, 7.59, 47.4], [-3.01, 4.17, 47.6], [-5.23, 7.59, 47.72], [2.54, 5.99, 47.87], [-2.75, 6.13, 47.23], [0.48, 8.29, 47.57], [1.09, 3.49, 47.45], [-3.23, 11.0, 47.02], [-4.33, 4.64, 45.86], [-1.81, 7.87, 45.49], [-2.07, 3.5, 45.86], [-0.12, 5.98, 46.63], [-4.04, 6.91, 45.55], [1.81, 7.18, 45.9], [-2.2, 10.17, 45.26], [0.04, 4.02, 45.44], [-6.22, 6.69, 45.03], [-4.42, 9.08, 45.0], [-0.19, 1.63, 45.3], [2.25, 5.08, 45.09], [-1.25, 7.21, 43.3], [-3.15, 4.06, 43.88], [-5.37, 10.11, 43.58], [-7.5, 7.12, 43.6], [-0.97, 4.95, 43.72], [-1.14, 9.58, 43.33], [1.41, 3.09, 43.64], [-3.68, 11.14, 43.58], [-3.42, 6.35, 43.45], [0.95, 7.68, 43.77], [-0.55, 1.85, 42.6], [2.12, 5.09, 42.1], [-6.51, 6.73, 41.94], [-4.54, 9.17, 42.03], [-0.04, 4.04, 41.87], [-2.46, 10.25, 41.7], [1.74, 7.29, 41.6], [-4.24, 6.98, 41.41], [-2.3, 3.76, 41.37], [-0.32, 6.22, 41.32], [-4.8, 4.82, 40.61], [-2.13, 8.05, 41.18], [-5.46, 10.17, 39.97], [-7.37, 7.07, 39.46], [-1.15, 7.1, 39.72], [-3.27, 4.14, 39.69], [-5.18, 7.88, 39.55], [2.98, 6.58, 39.87], [-2.79, 6.05, 39.69], [0.47, 8.2, 39.77], [0.81, 3.37, 39.84], [-3.3, 10.72, 39.58], [-4.27, 4.6, 37.96], [-1.89, 7.95, 38.12], [-1.97, 3.53, 38.38], [-0.08, 6.0, 38.58], [-4.03, 6.92, 37.84], [1.84, 7.22, 37.99], [-2.3, 10.13, 37.61], [0.1, 3.99, 37.7], [-6.23, 6.55, 37.34], [-4.27, 8.95, 36.94], [-0.18, 1.64, 37.37], [2.32, 4.98, 37.47], [-1.19, 7.16, 35.6], [-3.28, 4.16, 35.78], [-5.32, 10.07, 35.89], [-7.4, 7.12, 35.86], [-1.04, 4.88, 36.02], [-1.3, 9.43, 35.75], [1.4, 3.1, 35.86], [-3.69, 11.18, 35.83], [-3.36, 6.44, 35.68], [1.04, 7.75, 35.91], [-0.22, 1.66, 34.38], [2.22, 5.09, 34.36], [-6.25, 6.64, 34.33], [-4.47, 9.19, 34.21], [-0.0, 4.1, 34.15], [-2.4, 10.24, 34.03], [1.84, 7.22, 33.78], [-4.12, 7.03, 33.53], [-2.15, 3.56, 33.71], [-0.24, 6.27, 33.61], [-4.42, 4.69, 33.54], [-2.01, 8.07, 33.46], [-5.44, 10.03, 32.28], [-7.45, 7.25, 32.31], [-1.14, 7.15, 31.97], [-3.27, 4.12, 32.11], [-5.35, 7.82, 31.86], [2.93, 6.47, 31.75], [-2.54, 5.89, 32.05], [0.63, 8.09, 31.9], [0.87, 3.48, 32.25], [-3.18, 10.83, 31.89], [-4.48, 4.62, 30.79], [-1.97, 8.24, 30.75], [-1.81, 3.6, 30.76], [-0.15, 6.0, 30.48], [1.86, 7.34, 30.12], [-2.23, 10.23, 30.05]], "largest_force_eV_per_A": 0.02}, "notes_on_the_results": {"warnings": ["Spin–orbit coupling may close or invert GeTe's gap, so its edges may be out by a few tenths of an eV.", "The slab of Gd₃NbO₇ carries a field, by which its levels are put 0.19 eV lower at the interface than in its middle. The values are less sure for that.", "Gd₃NbO₇'s bare levels, and so the dipole, are those of its partly filled plane, and may be far from a real surface's. So may the line-up, where the crystals hardly bond.", "The joined cell has rearranged, moving an atom of Ge in GeTe by 2.1 Å, and another search could end elsewhere.", "In the joined cell, through much of the slab of Gd₃NbO₇, some distances between neighbours have changed by about 0.3 Å beyond any strain, so it may no longer have the structure that is named.", "The 4f electrons of Gd are held in the core, as for a trivalent atom. The earlier builds, which ran the first relaxations and any first HSE06 run, had pslibrary's PAW files with an added f projector that was set by agreement with VASP.", "The film is thin, and has vacuum above it, so one under an electrode could keep more polarisation. Where the cell is wide enough, it may have lost its field by splitting into columns that are polarised in opposite directions, in a pattern that depends on the cell and can differ between the joined cell and the film alone. The comparison with measurements had nearly rigid films, and doesn't test a freed one.", "The pairs of endings were ranked with nearly rigid films, and another could come first if its film were freed too. The standard errors don't allow for that, or for a tie.", "The comparison with measurements had no search of the whole zone, and took every spin–orbit shift from r²SCAN, so it doesn't test how the edges of GeTe are found here.", "Only the first pair of endings had its film freed, so the others' values aren't given."], "why_null": "Values of bare_ionisation_energy_eV, bare_electron_affinity_eV, work_of_separation_J_per_m2, interface_dipole_eV and other_endings that aren't known to be sound are left out."}, "run_times": ["structure search with the learned potential PET-MAD and D3 (176 atoms): 855 s on 16 vCPUs (AMD EPYC).", "r²SCAN+rVV10 potentials and edges of a bulk crystal in our DFT code (2 atoms): 3 s on 16 vCPUs (AMD EPYC).", "HSE06 band edges of a bulk crystal in our DFT code (2 atoms): 5 s on 16 vCPUs (AMD EPYC).", "r²SCAN+rVV10 potentials and edges of a bulk crystal in our DFT code (22 atoms): 8 s on 16 vCPUs (AMD EPYC).", "HSE06 band edges of a bulk crystal in our DFT code (22 atoms): 48 s on 60 vCPUs (AMD EPYC).", "r²SCAN+rVV10 relaxation of a slab in our DFT code, 7 runs (110 to 176 atoms): 957 to 7,046 s each on 16 vCPUs (AMD EPYC, Intel Xeon).", "r²SCAN+rVV10 single point of a slab in our DFT code, 6 runs (110 to 176 atoms): 278 to 3,593 s each on 16 vCPUs (AMD EPYC, Intel Xeon).", "r²SCAN+rVV10 relaxation of a slab in our DFT code (66 atoms): 52 s on 16 vCPUs (AMD EPYC).", "r²SCAN+rVV10 single point of a slab in our DFT code (66 atoms): 40 s on 16 vCPUs (AMD EPYC).", "r²SCAN+rVV10 single point of a slab in our DFT code, 2 runs (176 atoms): 281 to 334 s each on 16 vCPUs (AMD EPYC).", "r²SCAN+rVV10 single point of a slab in our DFT code, 3 runs (66 to 110 atoms): 84 to 429 s each on 8 vCPUs (AMD EPYC, Intel Xeon).", "potentials and band edges of a bulk crystal in our DFT code, in r²SCAN+rVV10, 2 runs (2 to 22 atoms): 5 to 11 s each on 16 vCPUs (Intel Xeon).", "r²SCAN+rVV10 relaxation of a slab in our DFT code, by its own optimiser, 2 runs (110 to 176 atoms): 80 to 845 s each on 32 vCPUs (AMD EPYC, Intel Xeon).", "HSE06 band edges of GeTe, at listed points and over the zone, in our DFT code (2 atoms): 10 s on 16 vCPUs (AMD EPYC).", "HSE06 band edges of GeTe over the zone, without and with spin–orbit coupling, each started from r²SCAN, in our DFT code (2 atoms): 27 s on 16 vCPUs (Intel Xeon).", "HSE06 band edges of Gd₃NbO₇, at listed points and over the zone, in our DFT code (22 atoms): 14 s on 16 vCPUs (AMD EPYC)."]}